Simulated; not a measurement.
{"material": "Pnnm FeP₂(010) on P6₃/mmc GaSe(0001)", "family": "junctions of semiconductors and insulators", "design": {"substrate": "GaSe P6_3/mmc", "film": "FeP2", "fit": 1}, "method": "One abrupt interface between two stoichiometric slabs in vacuum, at 0 K, with the film strained to the substrate. Indices are on the axes of each space group's standard setting. Each crystal was relaxed beforehand in r²SCAN+rVV10 in VASP. The learned potential PET-MAD ranked its faces and endings, and with D3 chose the arrangement, and but for magnetic metals and some other magnets set the film's thinning and inner displacements and each slab's far face, which DFT holds as they are. r²SCAN+rVV10 in our DFT code (PAW, 480 eV, dipole correction) relaxed up to 6 Å on each side of the interface, and the same atoms of each slab alone, for up to three pairs of endings. The values are those of the pair with the highest work of separation less the cost of its two cuts, which is the potential's less what the bare slabs gain in DFT. Band edges are those of the unstrained bulk crystals in HSE06, plus any spin–orbit shift from r²SCAN in VASP, lined up by the atoms' potentials in each slab's middle, and followed to the interface along any field there.", "check_against_measurements": {"summary": "The valence offsets were compared with published measurements on 103 pairs, whatever face was measured, and the conduction offsets on 40, many of them derived from measured gaps. They were 0.91 and 0.93 eV off (root mean square). Half of the valence offsets were within 0.38 eV, but 19 missed by over 1 eV, and the worst by 3.9 eV. Sorted afterwards, those with a face that is said to be made neutral by a partly filled plane, or with a warning of a field, did no better than predicting no change, and those with a gap of over 6 eV were about 1.2 eV off. The work and the dipole are unchecked. About a fifth of the library was added after this comparison: most of its magnets, ordered alloys and semimetals, every crystal of over 24 atoms, and those with Pr, Nd or a noble gas.", "properties": {"valence offset": {"bar": "missed, with a mean error in a change of 0.92 eV, against a bar of 0.35 and 1.76 for predicting no change", "least_change_taken_as_resolved": "0.95 eV"}, "conduction offset": {"bar": "missed, with a mean error in a change of 0.70 eV, against a bar of 0.35 and 1.42 for predicting no change", "least_change_taken_as_resolved": "0.95 eV"}}}, "warnings": ["Nothing tests how far the two crystals would react in time, or whether this interface could be grown. Other faces, endings or oxygen contents can give very different values."], "caution": "Some of these results are doubtful; see the notes after them.", "substrate": {"formula": "GaSe", "space_group": "P6_3/mmc", "lattice_lengths_A": [3.757, 3.757, 16.024], "face": "(0001)", "cells_in_the_ending": 1, "outer_planes_before_relaxing": "Se, Ga at 1.2 Å", "on_the_relaxed_bare_face": "each element's outermost atom lies at a depth of 0.0 Å for Se and 1.2 Å for Ga", "hse06_gap_eV": 1.79, "r2scan_rvv10_gap_without_spin_orbit_coupling_eV": 1.41, "spin_orbit_coupling_included": true, "bare_ionisation_energy_eV": 5.44, "bare_electron_affinity_eV": 3.64}, "film": {"formula": "FeP2", "space_group": "Pnnm", "lattice_lengths_A": [4.918, 5.621, 2.711], "face": "(010)", "cells_in_the_ending": 1, "outer_planes_before_relaxing": "P, Fe at 0.7 Å, P at 1.5 Å, P at 2.8 Å", "on_the_relaxed_bare_face": "each element's outermost atom lies at a depth of 0.0 Å for P and 0.9 Å for Fe", "note": "The lattice lengths are the unstrained crystal's, and the bare levels the strained film's.", "hse06_gap_eV": 1.61, "r2scan_rvv10_gap_without_spin_orbit_coupling_eV": 0.68, "spin_orbit_coupling_included": false, "bare_ionisation_energy_eV": 6.4, "bare_electron_affinity_eV": 4.79}, "fit": "7 cells of FeP₂(010) on 8 of GaSe(0001), with [10-2] along [11-20], in 97.8 Å² and 264 atoms; the film is strained by +4.8% and +0.0% in the plane and −0.5% along its normal", "values": {"valence_offset_eV": -0.73, "conduction_offset_eV": -0.91, "work_of_separation_J_per_m2": 0.27, "shortest_distance_across_A": 3.32, "interface_dipole_eV": 0.23, "alignment": "staggered (type II), with the lower conduction edge in FeP₂ and the higher valence edge in GaSe"}, "standard_errors": {}, "definitions": {"valence_offset_eV": "The film's valence edge less the substrate's.", "conduction_offset_eV": "The film's conduction edge less the substrate's.", "work_of_separation_J_per_m2": "The energy to part the interface into two relaxed slabs, with the film still strained.", "shortest_distance_across_A": "The shortest distance between an atom of the substrate and one of the film.", "interface_dipole_eV": "How far joining raises the film's levels against the substrate's, from where a common vacuum level puts them."}, "search": ["the learned potential PET-MAD, with D3's dispersion, relaxed 32 placings, and has a work of separation of 0.28 J/m² for this one", "GaSe ends, before relaxing and in one cell of its face, in Se, Ga at 1.2 Å", "FeP₂ ends, before relaxing and in one cell of its face, in P, Fe at 0.7 Å, P at 1.5 Å, P at 2.8 Å"], "other_endings": [], "bonding": "shortest distance across 3.32 Å (P–Se, the film's atom first); contacts within 1.17 times their covalent radii and 0.7 Å of both atoms' shortest: none", "structure": {"cell_A": [[7.515, 0.0, 0.0], [0.0, 13.016, 0.0], [0.0, 0.0, 60.48]], "symbols": "Se Ga Ga Se Se Ga Ga Se Se Ga Ga Se Se Ga Ga Se Se Ga Ga Se Se Ga Ga Se Se Ga Ga Se Se Ga Ga Se Se Ga Ga Se Se Ga Ga Se Se Ga Ga Se Se Ga Ga Se Se Ga Ga Se Se Ga Ga Se Se Ga Ga Se Se Ga Ga Se Se Ga Ga Se Se Ga Ga Se Se Ga Ga Se Se Ga Ga Se Se Ga Ga Se Se Ga Ga Se Se Ga Ga Se Se Ga Ga Se P Fe P P Fe P P Fe P P Fe P P Fe P P Fe P P Fe P P Fe P P Fe P P Fe P P Fe P P Fe P P Fe P P Fe P P Fe P P Fe P P Fe P P Fe P P Fe P P Fe P P Fe P P Fe P P Fe P P Fe P P Fe P P Fe P P Fe P P Fe P P Fe P P Fe P P Fe P P Fe P P Fe P P Fe P P Fe P P Fe P P Fe P P Fe P P Fe P P Fe P P Fe P P Fe P P Fe P P Fe P P Fe P P Fe P P Fe P P Fe P P Fe P P Fe P P Fe P P Fe P P Fe P P Fe P P Fe P P Fe P", "substrate_atoms": 96, "positions_from_the_learned_potential_A": [[7.51, 2.17, 7.92], [1.88, 1.09, 9.09], [1.88, 1.08, 11.53], [7.52, 2.17, 12.69], [1.88, 1.08, 15.95], [7.52, 2.17, 17.11], [7.52, 2.17, 19.54], [1.88, 1.08, 20.7], [7.52, 2.17, 23.96], [1.88, 1.09, 25.1], [1.9, 1.09, 27.52], [0.01, 2.16, 28.67], [3.76, 2.17, 7.92], [5.63, 1.09, 9.09], [5.64, 1.08, 11.53], [3.76, 2.17, 12.69], [5.64, 1.08, 15.95], [3.76, 2.17, 17.11], [3.76, 2.17, 19.54], [5.64, 1.08, 20.7], [3.76, 2.17, 23.96], [5.63, 1.08, 25.13], [5.62, 1.06, 27.58], [3.75, 2.17, 28.74], [1.88, 5.43, 7.92], [3.76, 4.34, 9.09], [3.76, 4.34, 11.53], [1.88, 5.42, 12.69], [3.76, 4.34, 15.95], [1.88, 5.42, 17.11], [1.88, 5.42, 19.54], [3.76, 4.34, 20.7], [1.88, 5.42, 23.96], [3.76, 4.34, 25.12], [3.77, 4.34, 27.57], [1.87, 5.44, 28.66], [7.51, 8.68, 7.92], [1.88, 7.6, 9.09], [1.88, 7.59, 11.53], [7.52, 8.68, 12.69], [1.88, 7.59, 15.95], [7.52, 8.68, 17.11], [7.52, 8.68, 19.54], [1.88, 7.59, 20.7], [7.52, 8.68, 23.96], [1.88, 7.6, 25.11], [1.88, 7.62, 27.55], [7.51, 8.66, 28.73], [5.64, 5.43, 7.92], [7.51, 4.34, 9.09], [0.0, 4.34, 11.53], [5.64, 5.42, 12.69], [0.0, 4.34, 15.95], [5.64, 5.42, 17.11], [5.64, 5.42, 19.54], [0.0, 4.34, 20.7], [5.64, 5.42, 23.96], [7.51, 4.34, 25.1], [7.5, 4.34, 27.53], [5.65, 5.41, 28.75], [3.76, 8.68, 7.92], [5.63, 7.6, 9.09], [5.64, 7.59, 11.53], [3.76, 8.68, 12.69], [5.64, 7.59, 15.95], [3.76, 8.68, 17.11], [3.76, 8.68, 19.54], [5.64, 7.59, 20.7], [3.76, 8.68, 23.96], [5.63, 7.59, 25.13], [5.62, 7.58, 27.59], [3.75, 8.68, 28.76], [1.88, 11.94, 7.92], [3.76, 10.85, 9.09], [3.76, 10.85, 11.53], [1.88, 11.93, 12.69], [3.76, 10.85, 15.95], [1.88, 11.93, 17.11], [1.88, 11.93, 19.54], [3.76, 10.85, 20.7], [1.88, 11.93, 23.96], [3.76, 10.85, 25.13], [3.77, 10.83, 27.58], [1.87, 11.95, 28.67], [5.64, 11.94, 7.92], [7.51, 10.85, 9.09], [0.0, 10.85, 11.53], [5.64, 11.93, 12.69], [7.52, 10.85, 15.95], [5.64, 11.93, 17.11], [5.64, 11.93, 19.54], [7.52, 10.85, 20.7], [5.64, 11.93, 23.96], [7.51, 10.85, 25.12], [7.49, 10.84, 27.56], [5.64, 11.91, 28.77], [1.71, 7.46, 52.56], [7.14, 7.7, 51.8], [7.15, 9.86, 51.17], [0.13, 7.11, 49.81], [6.55, 10.55, 49.11], [6.52, 8.41, 48.38], [1.7, 7.47, 47.06], [7.09, 7.76, 46.33], [7.11, 9.91, 45.6], [0.13, 7.12, 44.26], [6.55, 10.55, 43.53], [6.53, 8.4, 42.8], [1.7, 7.47, 41.47], [7.09, 7.76, 40.74], [7.11, 9.91, 40.01], [0.13, 7.12, 38.67], [6.55, 10.55, 37.94], [6.53, 8.4, 37.21], [1.66, 7.49, 35.9], [7.04, 7.79, 35.14], [7.16, 9.97, 34.45], [0.06, 7.13, 33.04], [6.88, 10.72, 32.46], [6.27, 8.71, 32.02], [3.86, 9.32, 52.56], [1.78, 9.56, 51.8], [1.78, 11.72, 51.17], [2.28, 8.97, 49.81], [1.18, 12.41, 49.11], [1.16, 10.27, 48.38], [3.85, 9.33, 47.06], [1.72, 9.62, 46.33], [1.74, 11.77, 45.6], [2.28, 8.98, 44.26], [1.18, 12.41, 43.53], [1.16, 10.26, 42.8], [3.85, 9.33, 41.47], [1.72, 9.62, 40.74], [1.74, 11.77, 40.01], [2.28, 8.98, 38.67], [1.18, 12.41, 37.94], [1.16, 10.26, 37.21], [3.84, 9.33, 35.88], [1.72, 9.62, 35.17], [1.8, 11.78, 34.48], [2.23, 8.91, 33.1], [1.38, 12.43, 32.5], [1.34, 10.34, 31.65], [7.08, 5.6, 52.56], [5.0, 5.84, 51.8], [5.0, 8.0, 51.17], [5.5, 5.26, 49.81], [4.41, 8.69, 49.11], [4.38, 6.55, 48.38], [7.07, 5.61, 47.06], [4.94, 5.9, 46.33], [4.96, 8.05, 45.6], [5.5, 5.26, 44.26], [4.4, 8.69, 43.53], [4.38, 6.54, 42.8], [7.07, 5.61, 41.47], [4.94, 5.9, 40.74], [4.96, 8.05, 40.01], [5.5, 5.26, 38.67], [4.4, 8.69, 37.94], [4.38, 6.54, 37.21], [7.04, 5.64, 35.88], [4.91, 5.89, 35.17], [4.88, 8.0, 34.43], [5.46, 5.21, 33.08], [4.2, 8.41, 32.43], [4.19, 6.37, 31.68], [2.78, 1.88, 52.56], [0.7, 2.12, 51.8], [0.71, 4.28, 51.17], [1.21, 1.54, 49.81], [0.11, 4.97, 49.11], [0.08, 2.84, 48.38], [2.78, 1.9, 47.06], [0.65, 2.18, 46.33], [0.67, 4.33, 45.6], [1.2, 1.54, 44.26], [0.11, 4.97, 43.53], [0.09, 2.82, 42.8], [2.78, 1.9, 41.47], [0.65, 2.18, 40.74], [0.67, 4.33, 40.01], [1.2, 1.54, 38.67], [0.11, 4.97, 37.94], [0.09, 2.82, 37.21], [2.77, 1.9, 35.89], [0.66, 2.2, 35.17], [0.65, 4.34, 34.46], [1.31, 1.52, 33.1], [0.1, 4.94, 32.48], [0.09, 2.87, 31.8], [4.93, 3.74, 52.56], [2.85, 3.98, 51.8], [2.85, 6.14, 51.17], [3.36, 3.4, 49.81], [2.26, 6.83, 49.11], [2.23, 4.69, 48.38], [4.92, 3.75, 47.06], [2.79, 4.04, 46.33], [2.81, 6.19, 45.6], [3.35, 3.4, 44.26], [2.26, 6.83, 43.53], [2.24, 4.68, 42.8], [4.92, 3.75, 41.47], [2.79, 4.04, 40.74], [2.81, 6.19, 40.01], [3.35, 3.4, 38.67], [2.26, 6.83, 37.94], [2.24, 4.68, 37.21], [4.91, 3.77, 35.89], [2.78, 4.03, 35.17], [2.75, 6.17, 34.48], [3.39, 3.33, 33.11], [2.14, 6.72, 32.51], [2.23, 4.67, 31.73], [0.64, 0.02, 52.56], [6.07, 0.26, 51.8], [6.07, 2.42, 51.17], [6.58, 12.69, 49.81], [5.48, 3.11, 49.11], [5.45, 0.98, 48.38], [0.63, 0.04, 47.06], [6.02, 0.32, 46.33], [6.03, 2.47, 45.6], [6.57, 12.7, 44.26], [5.48, 3.11, 43.53], [5.46, 0.96, 42.8], [0.63, 0.04, 41.47], [6.02, 0.32, 40.74], [6.03, 2.47, 40.01], [6.57, 12.7, 38.67], [5.48, 3.11, 37.94], [5.46, 0.96, 37.21], [0.64, 0.05, 35.9], [6.04, 0.34, 35.17], [6.05, 2.48, 34.47], [6.71, 12.76, 33.1], [5.53, 3.05, 32.49], [5.53, 0.98, 31.66], [6.01, 11.18, 52.56], [3.92, 11.42, 51.8], [3.93, 0.56, 51.17], [4.43, 10.83, 49.81], [3.33, 1.25, 49.11], [3.3, 12.13, 48.38], [6.0, 11.19, 47.06], [3.87, 11.48, 46.33], [3.89, 0.61, 45.6], [4.42, 10.84, 44.26], [3.33, 1.25, 43.53], [3.31, 12.12, 42.8], [6.0, 11.19, 41.47], [3.87, 11.48, 40.74], [3.89, 0.61, 40.01], [4.42, 10.84, 38.67], [3.33, 1.25, 37.94], [3.31, 12.12, 37.21], [6.01, 11.21, 35.89], [3.91, 11.45, 35.15], [3.93, 0.6, 34.46], [4.63, 10.64, 32.99], [3.46, 1.18, 32.47], [3.42, 12.07, 31.78]], "relaxed_positions_A": [[7.51, 2.17, 7.92], [1.88, 1.09, 9.09], [1.88, 1.08, 11.53], [7.52, 2.17, 12.69], [1.88, 1.08, 15.95], [7.52, 2.17, 17.11], [7.52, 2.17, 19.54], [1.88, 1.08, 20.7], [7.52, 2.17, 23.96], [1.88, 1.09, 25.1], [1.88, 1.08, 27.51], [-0.01, 2.15, 28.63], [3.76, 2.17, 7.92], [5.63, 1.09, 9.09], [5.64, 1.08, 11.53], [3.76, 2.17, 12.69], [5.64, 1.08, 15.95], [3.76, 2.17, 17.11], [3.76, 2.17, 19.54], [5.64, 1.08, 20.7], [3.76, 2.17, 23.96], [5.63, 1.08, 25.12], [5.6, 1.06, 27.55], [3.73, 2.16, 28.73], [1.88, 5.43, 7.92], [3.76, 4.34, 9.09], [3.76, 4.34, 11.53], [1.88, 5.42, 12.69], [3.76, 4.34, 15.95], [1.88, 5.42, 17.11], [1.88, 5.42, 19.54], [3.76, 4.34, 20.7], [1.88, 5.42, 23.96], [3.76, 4.34, 25.12], [3.75, 4.33, 27.56], [1.85, 5.44, 28.65], [7.51, 8.68, 7.92], [1.88, 7.6, 9.09], [1.88, 7.59, 11.53], [7.52, 8.68, 12.69], [1.88, 7.59, 15.95], [7.52, 8.68, 17.11], [7.52, 8.68, 19.54], [1.88, 7.59, 20.7], [7.52, 8.68, 23.96], [1.88, 7.6, 25.11], [1.86, 7.62, 27.54], [7.49, 8.66, 28.72], [5.64, 5.43, 7.92], [7.51, 4.34, 9.09], [0.0, 4.34, 11.53], [5.64, 5.42, 12.69], [0.0, 4.34, 15.95], [5.64, 5.42, 17.11], [5.64, 5.42, 19.54], [0.0, 4.34, 20.7], [5.64, 5.42, 23.96], [7.51, 4.34, 25.1], [7.5, 4.33, 27.51], [5.65, 5.39, 28.71], [3.76, 8.68, 7.92], [5.63, 7.6, 9.09], [5.64, 7.59, 11.53], [3.76, 8.68, 12.69], [5.64, 7.59, 15.95], [3.76, 8.68, 17.11], [3.76, 8.68, 19.54], [5.64, 7.59, 20.7], [3.76, 8.68, 23.96], [5.63, 7.59, 25.13], [5.62, 7.58, 27.57], [3.74, 8.67, 28.75], [1.88, 11.94, 7.92], [3.76, 10.85, 9.09], [3.76, 10.85, 11.53], [1.88, 11.93, 12.69], [3.76, 10.85, 15.95], [1.88, 11.93, 17.11], [1.88, 11.93, 19.54], [3.76, 10.85, 20.7], [1.88, 11.93, 23.96], [3.76, 10.85, 25.13], [3.75, 10.84, 27.57], [1.85, 11.94, 28.67], [5.64, 11.94, 7.92], [7.51, 10.85, 9.09], [0.0, 10.85, 11.53], [5.64, 11.93, 12.69], [7.52, 10.85, 15.95], [5.64, 11.93, 17.11], [5.64, 11.93, 19.54], [7.52, 10.85, 20.7], [5.64, 11.93, 23.96], [7.51, 10.84, 25.11], [7.49, 10.84, 27.54], [5.63, 11.91, 28.73], [1.82, 7.48, 52.8], [7.25, 7.72, 52.04], [7.25, 9.88, 51.42], [0.24, 7.14, 50.06], [6.66, 10.57, 49.35], [6.63, 8.44, 48.62], [1.81, 7.5, 47.3], [7.19, 7.78, 46.57], [7.21, 9.93, 45.84], [0.24, 7.14, 44.51], [6.66, 10.57, 43.78], [6.64, 8.42, 43.05], [1.81, 7.5, 41.71], [7.19, 7.78, 40.98], [7.21, 9.93, 40.25], [0.24, 7.14, 38.92], [6.66, 10.57, 38.19], [6.64, 8.42, 37.46], [1.77, 7.51, 36.11], [7.13, 7.83, 35.34], [7.26, 10.02, 34.68], [0.19, 7.12, 33.25], [6.96, 10.75, 32.69], [6.38, 8.72, 32.42], [3.96, 9.34, 52.8], [1.88, 9.58, 52.04], [1.89, 11.74, 51.42], [2.39, 9.0, 50.06], [1.29, 12.43, 49.35], [1.26, 10.29, 48.62], [3.96, 9.35, 47.3], [1.83, 9.64, 46.57], [1.84, 11.79, 45.84], [2.38, 9.0, 44.51], [1.29, 12.43, 43.78], [1.27, 10.28, 43.05], [3.96, 9.35, 41.71], [1.83, 9.64, 40.98], [1.84, 11.79, 40.25], [2.38, 9.0, 38.92], [1.29, 12.43, 38.19], [1.27, 10.28, 37.46], [3.93, 9.37, 36.12], [1.82, 9.65, 35.39], [1.91, 11.81, 34.66], [2.3, 8.98, 33.3], [1.45, 12.46, 32.7], [1.4, 10.37, 31.79], [7.18, 5.62, 52.8], [5.1, 5.86, 52.04], [5.11, 8.02, 51.42], [5.61, 5.28, 50.06], [4.51, 8.71, 49.35], [4.48, 6.58, 48.62], [7.18, 5.64, 47.3], [5.05, 5.92, 46.57], [5.07, 8.07, 45.84], [5.6, 5.28, 44.51], [4.51, 8.71, 43.78], [4.49, 6.56, 43.05], [7.18, 5.64, 41.71], [5.05, 5.92, 40.98], [5.07, 8.07, 40.25], [5.6, 5.28, 38.92], [4.51, 8.71, 38.19], [4.49, 6.56, 37.46], [7.14, 5.66, 36.11], [5.01, 5.92, 35.39], [4.95, 8.02, 34.67], [5.54, 5.26, 33.28], [4.29, 8.44, 32.66], [4.32, 6.44, 31.8], [2.89, 1.9, 52.8], [0.81, 2.14, 52.04], [0.81, 4.3, 51.42], [1.31, 1.56, 50.06], [0.22, 4.99, 49.35], [0.19, 2.86, 48.62], [2.88, 1.92, 47.3], [0.75, 2.2, 46.57], [0.77, 4.35, 45.84], [1.31, 1.56, 44.51], [0.22, 4.99, 43.78], [0.2, 2.85, 43.05], [2.88, 1.92, 41.71], [0.75, 2.2, 40.98], [0.77, 4.35, 40.25], [1.31, 1.56, 38.92], [0.22, 4.99, 38.19], [0.2, 2.85, 37.46], [2.88, 1.92, 36.11], [0.76, 2.22, 35.39], [0.76, 4.36, 34.67], [1.36, 1.59, 33.29], [0.2, 4.95, 32.71], [0.19, 2.9, 31.87], [5.04, 3.76, 52.8], [2.95, 4.0, 52.04], [2.96, 6.16, 51.42], [3.46, 3.42, 50.06], [2.36, 6.85, 49.35], [2.34, 4.72, 48.62], [5.03, 3.78, 47.3], [2.9, 4.06, 46.57], [2.92, 6.21, 45.84], [3.46, 3.42, 44.51], [2.36, 6.85, 43.78], [2.34, 4.71, 43.05], [5.03, 3.78, 41.71], [2.9, 4.06, 40.98], [2.92, 6.21, 40.25], [3.46, 3.42, 38.92], [2.36, 6.85, 38.19], [2.34, 4.71, 37.46], [5.01, 3.78, 36.12], [2.89, 4.06, 35.4], [2.86, 6.18, 34.67], [3.45, 3.4, 33.31], [2.27, 6.75, 32.71], [2.31, 4.67, 31.85], [0.74, 0.04, 52.8], [6.18, 0.28, 52.04], [6.18, 2.44, 51.42], [6.68, 12.71, 50.06], [5.58, 3.13, 49.35], [5.56, 1.0, 48.62], [0.74, 0.06, 47.3], [6.12, 0.34, 46.57], [6.14, 2.49, 45.84], [6.68, 12.72, 44.51], [5.58, 3.13, 43.78], [5.56, 0.99, 43.05], [0.74, 0.06, 41.71], [6.12, 0.34, 40.98], [6.14, 2.49, 40.25], [6.68, 12.72, 38.92], [5.58, 3.13, 38.19], [5.56, 0.99, 37.46], [0.75, 0.08, 36.11], [6.15, 0.37, 35.39], [6.15, 2.5, 34.68], [6.76, 12.82, 33.29], [5.63, 3.09, 32.71], [5.6, 1.01, 31.8], [6.11, 11.2, 52.8], [4.03, 11.44, 52.04], [4.03, 0.58, 51.42], [4.53, 10.86, 50.06], [3.44, 1.27, 49.35], [3.41, 12.15, 48.62], [6.1, 11.21, 47.3], [3.97, 11.5, 46.57], [3.99, 0.63, 45.84], [4.53, 10.86, 44.51], [3.44, 1.27, 43.78], [3.42, 12.14, 43.05], [6.1, 11.21, 41.71], [3.97, 11.5, 40.98], [3.99, 0.63, 40.25], [4.53, 10.86, 38.92], [3.44, 1.27, 38.19], [3.42, 12.14, 37.46], [6.11, 11.25, 36.13], [4.01, 11.48, 35.38], [4.03, 0.62, 34.66], [4.64, 10.76, 33.18], [3.54, 1.24, 32.69], [3.49, 12.16, 31.84]], "largest_force_eV_per_A": 0.155}, "notes_on_the_results": {"warnings": ["Alone, the slab of FeP₂ has states deep in its gap, as a face that isn't fully reconstructed does. Its bare levels, the dipole and the work may therefore be far from a real surface's, and so may the line-up where the crystals hardly bond.", "The joined cell has next to no gap in r²SCAN, so the offsets depend on how the states there are filled."]}, "run_times": ["structure search with the learned potential PET-MAD and D3 (264 atoms): 383 s on 16 vCPUs (AMD EPYC).", "r²SCAN+rVV10 potentials and edges of a bulk crystal in our DFT code, 2 runs (6 to 8 atoms): 7 s each on 16 vCPUs (AMD EPYC, Intel Xeon).", "HSE06 band edges of a bulk crystal in our DFT code, 2 runs (6 to 8 atoms): 6 to 7 s each on 16 vCPUs (AMD EPYC).", "r²SCAN+rVV10 relaxation of a slab in our DFT code, 4 runs (96 to 264 atoms): 59 to 3,888 s each on 16 vCPUs (AMD EPYC, Intel Xeon).", "r²SCAN+rVV10 single point of a slab in our DFT code (264 atoms): 440 s on 60 vCPUs (Intel Xeon).", "r²SCAN+rVV10 single point of a slab in our DFT code, 2 runs (96 to 168 atoms): 55 to 304 s each on 16 vCPUs (AMD EPYC, Intel Xeon)."]}